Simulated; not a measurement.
{"material": "P-4m2 Si₃Ge(110) [diamond structure (100)] on P4/nmm BiOF(001)", "family": "junctions of semiconductors and insulators", "design": {"substrate": "BiOF", "film": "Si3Ge", "fit": 1}, "method": "One abrupt interface between two stoichiometric slabs in vacuum, at 0 K, with the film strained to the substrate. Indices are on the axes of each space group's standard setting. Each crystal was relaxed beforehand in r²SCAN+rVV10 in VASP. The learned potential PET-MAD ranked its faces and endings, and with D3 chose the arrangement, and but for magnetic metals and some other magnets set the film's thinning and inner displacements and each slab's far face, which DFT holds as they are. r²SCAN+rVV10 in our DFT code (PAW, 480 eV, dipole correction) relaxed up to 6 Å on each side of the interface, and the same atoms of each slab alone, for up to three pairs of endings. The values are those of the pair with the highest work of separation less the cost of its two cuts, which is the potential's less what the bare slabs gain in DFT. Band edges are those of the unstrained bulk crystals in HSE06, plus any spin–orbit shift, lined up by the atoms' potentials in each slab's middle, and followed to the interface along any field there. The spin–orbit shifts of BiOF are HSE06's own, on that build. They're how far the whole zone's edges move, against the mean potential, when the coupling is turned on. The spin–orbit shifts of Si₃Ge are from r²SCAN in VASP.", "check_against_measurements": {"summary": "The valence offsets were compared with published measurements on 103 pairs, whatever face was measured, and the conduction offsets on 40, many of them derived from measured gaps. They were 0.91 and 0.93 eV off (root mean square). Half of the valence offsets were within 0.38 eV, but 19 missed by over 1 eV, and the worst by 3.9 eV. Sorted afterwards, those with a face that is said to be made neutral by a partly filled plane, or with a warning of a field, did no better than predicting no change, and those with a gap of over 6 eV were about 1.2 eV off. The work and the dipole are unchecked. About a fifth of the library was added after this comparison: most of its magnets, ordered alloys and semimetals, every crystal of over 24 atoms, and those with Pr, Nd or a noble gas.", "properties": {"valence offset": {"bar": "missed, with a mean error in a change of 0.92 eV, against a bar of 0.35 and 1.76 for predicting no change", "least_change_taken_as_resolved": "0.95 eV"}, "conduction offset": {"bar": "missed, with a mean error in a change of 0.70 eV, against a bar of 0.35 and 1.42 for predicting no change", "least_change_taken_as_resolved": "0.95 eV"}}}, "warnings": ["Under this face, Si₃Ge's ordered cell has planes with unlike shares of Si and Ge, where a random alloy's are alike. So its bare levels and the values belong to this ordering and ending, and needn't be the alloy's.", "Si₃Ge is a small ordered cell, which stands for a crystal whose mixed atoms are usually disordered. Its gap and band edges may differ from a random one's by a few tenths of an eV.", "Nothing tests how far the two crystals would react in time, or whether this interface could be grown. Other faces, endings or oxygen contents can give very different values."], "caution": "Some of these results are doubtful; see the notes after them.", "substrate": {"formula": "BiOF", "space_group": "P4/nmm", "lattice_lengths_A": [3.729, 3.729, 6.179], "face": "(001)", "cells_in_the_ending": 1, "outer_planes_before_relaxing": "F, Bi at 0.8 Å, O₂ at 2.1 Å", "on_the_relaxed_bare_face": "each element's outermost atom lies at a depth of 0.0 Å for F, 0.8 Å for Bi and 2.1 Å for O", "hse06_gap_eV": 4.09, "r2scan_rvv10_gap_without_spin_orbit_coupling_eV": 3.78, "spin_orbit_coupling_included": true, "bare_ionisation_energy_eV": 7.46, "bare_electron_affinity_eV": 3.38}, "film": {"formula": "Si3Ge", "space_group": "P-4m2", "lattice_lengths_A": [3.868, 3.868, 5.496], "face": "(110)", "cells_in_the_ending": 1, "outer_planes_before_relaxing": "Si, SiGe at 1.4 Å, Si₂ at 2.7 Å (the cut goes through a plane of Si₂, and leaves it partly filled, with Si)", "on_the_relaxed_bare_face": "each element's outermost atom lies at a depth of 0.0 Å for Si and 0.7 Å for Ge", "note": "The lattice lengths are the unstrained crystal's, and the bare levels the strained film's.", "hse06_gap_eV": 0.82, "r2scan_rvv10_gap_without_spin_orbit_coupling_eV": 0.47, "spin_orbit_coupling_included": true, "bare_ionisation_energy_eV": 4.74, "bare_electron_affinity_eV": 3.91}, "fit": "1 cell of Si₃Ge(110) on 2 of BiOF(001), with [001] along [110], in 27.8 Å² and 76 atoms; the film is strained by −3.6% and −4.0% in the plane and +3.4% along its normal", "values": {"valence_offset_eV": 2.64, "conduction_offset_eV": -0.62, "work_of_separation_J_per_m2": null, "shortest_distance_across_A": 1.68, "interface_dipole_eV": -0.09, "alignment": "straddling (type I), with the lower conduction edge in Si₃Ge and the higher valence edge in Si₃Ge"}, "standard_errors": {}, "definitions": {"valence_offset_eV": "The film's valence edge less the substrate's.", "conduction_offset_eV": "The film's conduction edge less the substrate's.", "work_of_separation_J_per_m2": "The energy to part the interface into two relaxed slabs, with the film still strained.", "shortest_distance_across_A": "The shortest distance between an atom of the substrate and one of the film.", "interface_dipole_eV": "How far joining raises the film's levels against the substrate's, from where a common vacuum level puts them."}, "search": ["BiOF ends, before relaxing and in one cell of its face, in F, Bi at 0.8 Å, O₂ at 2.1 Å", "Si₃Ge ends, before relaxing and in one cell of its face, in Si, SiGe at 1.4 Å, Si₂ at 2.7 Å (the cut goes through a plane of Si₂, and leaves it partly filled, with Si)", "Si₃Ge's indices are on its ordered cell's axes, and its (110) is the (100) face of its parent diamond structure", "the far face of Si₃Ge, away from the interface, is capped with hydrogen, which the count of atoms includes"], "other_endings": [], "bonding": "shortest distance across 1.68 Å (Si–F, the film's atom first); contacts within 1.17 times their covalent radii and 0.7 Å of both atoms' shortest: Si–F 3.6 per nm² at 1.68 Å", "structure": {"cell_A": [[3.729, 3.729, 0.0], [-3.729, 3.729, 0.0], [0.0, 0.0, 57.6]], "symbols": "F Bi O O Bi F F Bi O O Bi F F Bi O O Bi F F Bi O O Bi F F Bi O O Bi F F Bi O O Bi F Si Ge Si Si Si Ge Si Si Si Ge Si Si Si Ge Si Si Si Ge Si Si Si Ge Si Si Si Ge Si Si Si Ge Si Si Si Ge Si Si H H H H", "substrate_atoms": 36, "positions_from_the_learned_potential_A": [[-1.73, 3.9, 6.56], [-0.1, 1.75, 7.38], [-0.02, 7.44, 8.69], [1.84, 1.85, 8.69], [-1.91, 3.67, 9.98], [0.05, 1.94, 10.85], [-1.86, 3.73, 12.73], [-0.0, 1.86, 13.58], [0.0, 0.0, 14.88], [1.86, 1.86, 14.88], [-1.86, 3.73, 16.17], [-0.0, 1.86, 17.02], [-1.82, 3.93, 18.93], [0.11, 1.9, 19.81], [-3.7, 3.73, 21.1], [-1.8, 5.61, 21.15], [-1.8, 3.63, 22.35], [-0.26, 1.83, 23.12], [2.0, 3.9, 6.56], [-0.1, 5.47, 7.38], [-0.02, 3.71, 8.69], [1.84, 5.58, 8.69], [1.82, 3.67, 9.98], [0.05, 5.67, 10.85], [1.86, 3.73, 12.73], [-0.0, 5.59, 13.58], [-0.0, 3.73, 14.88], [1.86, 5.59, 14.88], [1.86, 3.73, 16.17], [-0.0, 5.59, 17.02], [1.74, 3.6, 18.93], [-0.01, 5.54, 19.77], [0.01, 3.73, 21.07], [1.85, 5.6, 21.04], [2.05, 3.76, 22.46], [-0.03, 4.47, 24.22], [-1.92, 4.21, 50.17], [-1.89, 2.37, 48.75], [1.84, 2.23, 48.7], [-0.02, 2.31, 47.34], [-0.02, 5.97, 47.34], [-0.03, 0.41, 45.93], [-0.01, 4.14, 45.91], [-1.86, 4.16, 44.52], [1.83, 4.12, 44.51], [-1.88, 2.27, 43.09], [1.84, 2.27, 43.11], [0.01, 2.28, 41.69], [-0.05, 5.99, 41.69], [-0.02, 0.41, 40.26], [-0.02, 4.14, 40.28], [-1.86, 4.15, 38.86], [1.81, 4.13, 38.86], [-1.88, 2.27, 37.43], [1.84, 2.27, 37.45], [0.01, 2.28, 36.03], [-0.05, 5.99, 36.03], [-0.02, 0.41, 34.6], [-0.02, 4.14, 34.62], [-1.86, 4.15, 33.2], [1.81, 4.13, 33.2], [-1.88, 2.27, 31.78], [1.84, 2.27, 31.8], [0.01, 2.29, 30.36], [-0.05, 5.99, 30.38], [-0.02, 0.38, 28.94], [-0.02, 4.16, 28.97], [-1.85, 4.14, 27.53], [1.8, 4.14, 27.52], [-1.6, 2.28, 26.07], [1.64, 2.26, 26.16], [-0.1, 6.09, 24.74], [-3.14, 4.21, 51.02], [-0.72, 4.2, 51.04], [1.88, 4.93, 49.73], [1.88, 3.4, 49.6]], "relaxed_positions_A": [[-1.73, 3.9, 6.56], [-0.1, 1.75, 7.38], [-0.02, 7.44, 8.69], [1.84, 1.85, 8.69], [-1.91, 3.67, 9.98], [0.05, 1.94, 10.85], [-1.86, 3.73, 12.73], [0.0, 1.86, 13.58], [0.0, 0.0, 14.88], [1.86, 1.86, 14.88], [-1.86, 3.73, 16.17], [0.0, 1.86, 17.02], [-1.77, 3.85, 18.91], [0.08, 1.92, 19.8], [-3.69, 3.73, 21.07], [-1.8, 5.61, 21.12], [-1.82, 3.66, 22.32], [-0.2, 1.78, 23.1], [2.0, 3.9, 6.56], [-0.1, 5.47, 7.38], [-0.02, 3.71, 8.69], [1.84, 5.58, 8.69], [1.82, 3.67, 9.98], [0.05, 5.67, 10.85], [1.86, 3.73, 12.73], [0.0, 5.59, 13.58], [0.0, 3.73, 14.88], [1.86, 5.59, 14.88], [1.86, 3.73, 16.17], [0.0, 5.59, 17.02], [1.7, 3.7, 18.91], [0.02, 5.53, 19.75], [0.01, 3.74, 21.06], [1.86, 5.61, 21.03], [2.07, 3.73, 22.44], [-0.03, 4.38, 24.31], [-1.94, 4.23, 50.17], [-1.9, 2.39, 48.76], [1.83, 2.25, 48.7], [-0.03, 2.33, 47.34], [-0.04, 5.99, 47.34], [-0.04, 0.43, 45.94], [-0.03, 4.16, 45.92], [-1.88, 4.18, 44.52], [1.81, 4.14, 44.51], [-1.9, 2.29, 43.09], [1.83, 2.29, 43.11], [-0.01, 2.3, 41.69], [-0.07, 6.01, 41.69], [-0.04, 0.43, 40.26], [-0.04, 4.16, 40.28], [-1.87, 4.17, 38.86], [1.8, 4.15, 38.86], [-1.9, 2.29, 37.44], [1.83, 2.29, 37.46], [-0.01, 2.3, 36.03], [-0.07, 6.01, 36.03], [-0.04, 0.43, 34.61], [-0.04, 4.16, 34.63], [-1.87, 4.17, 33.2], [1.8, 4.15, 33.2], [-1.9, 2.29, 31.78], [1.83, 2.29, 31.8], [-0.01, 2.3, 30.37], [-0.06, 6.01, 30.39], [-0.04, 0.41, 28.94], [-0.04, 4.18, 28.98], [-1.86, 4.14, 27.54], [1.78, 4.17, 27.53], [-1.67, 2.3, 26.08], [1.71, 2.29, 26.2], [-0.08, 6.01, 24.72], [-3.16, 4.23, 51.02], [-0.73, 4.22, 51.05], [1.87, 4.95, 49.73], [1.87, 3.42, 49.6]], "largest_force_eV_per_A": 0.038}, "notes_on_the_results": {"warnings": ["Si₃Ge's bare levels, and so the dipole, are those of its partly filled plane, and may be far from a real surface's. So may the line-up, where the crystals hardly bond.", "The joined cell has next to no gap in r²SCAN, so the offsets depend on how the states there are filled.", "The joined cell has rearranged, moving an atom of F in BiOF by 1.6 Å, and another search could end elsewhere.", "The crystals have begun to react or mix, and the values include that. These atoms have lost at least half of their shortest bonds to their own crystal, and are bonded to the other: 1 F of BiOF (from Bi to Si).", "Alone, the slab of Si₃Ge has rearranged, moving an atom of Si by 1.9 Å. Its bare levels are that slab's, and the work is measured against it.", "The comparison with measurements had no search of the whole zone, and took every spin–orbit shift from r²SCAN, so it doesn't test how the edges of BiOF are found here."], "why_null": "Values of work_of_separation_J_per_m2 that aren't known to be sound are left out."}, "run_times": ["structure search with the learned potential PET-MAD and D3 (76 atoms): 143 s on 16 vCPUs (Intel Xeon).", "r²SCAN+rVV10 potentials and edges of a bulk crystal in our DFT code, 2 runs (4 to 6 atoms): 4 s each on 16 vCPUs (AMD EPYC).", "HSE06 band edges of a bulk crystal in our DFT code, 2 runs (4 to 6 atoms): 6 to 7 s each on 16 vCPUs (AMD EPYC).", "r²SCAN+rVV10 relaxation of a slab in our DFT code, 3 runs (36 to 76 atoms): 59 to 434 s each on 16 vCPUs (Intel Xeon).", "r²SCAN+rVV10 single point of a slab in our DFT code, 3 runs (36 to 76 atoms): 26 to 55 s each on 16 vCPUs (Intel Xeon).", "HSE06 band edges of BiOF, at listed points and over the zone, in our DFT code (6 atoms): 12 s on 16 vCPUs (AMD EPYC).", "HSE06 band edges of BiOF over the zone, without and with spin–orbit coupling, each started from r²SCAN, in our DFT code (6 atoms): 38 s on 16 vCPUs (Intel Xeon).", "HSE06 band edges of Si₃Ge, at listed points and over the zone, in our DFT code (4 atoms): 11 s on 16 vCPUs (AMD EPYC)."]}